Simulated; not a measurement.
{"formula": "Fe8RuS8", "space_group": "Fm-3m", "property": "altermagnetism and spin splitting", "method": {"name": "r²SCAN", "program": "dft", "known_error": "Its classing of a given order agreed with a second analysis for all 137 antiferromagnets in our tests, so it is as sure as the calculated order and structure."}, "notes": ["The remaining notes are on the crystal's structure and ground state.", "r²SCAN can give a metal moments that are too large, or that the real one lacks, and can choose the wrong order."], "caution": "The crystal's structure or ground state is in some doubt; see the notes after the results.", "values": {"is_altermagnet": false, "largest_spin_moment_within_a_sphere_μB": 2.93, "best_other_order_less_best_altermagnet_meV_per_magnetic_atom": -39}, "structure": {"cell": {"a": 10.339}, "sites": [["Fe", "32f", 0.3759, 0.3759, 0.3759], ["Ru", "4a", 0, 0, 0], ["S", "8c", 0.25, 0.25, 0.25], ["S", "24e", 0.2347, 0, 0]], "relaxed_in": "r²SCAN", "starting_structure": "a guess, made by putting other elements into another crystal's structure, and relaxing or resizing it with learned potentials"}, "ground_state": {"method": "r²SCAN", "program": "dft", "energy_above_hull_meV_per_atom": 31, "magnetic_order": "antiferromagnetic"}, "notes_on_the_results": {"notes": ["In the calculated order, spins are opposed in 1/3 of the Fe–Fe pairs at 2.57 Å and in 2/3 at 3.63 Å. The real crystal's pattern can be another.", "It isn't an altermagnet, since a translation takes one spin's atoms to the other's, which makes the two spins' bands the same at every k-point. Of the orders that were searched, the best altermagnet lies 39 meV per Fe higher. That compares the best order of each sort on the structure and k-points of the search's rougher runs, and so leaves out what each gains by relaxing.", "The remaining notes are on the crystal's structure and ground state.", "In its magnetic order, a distortion strains the crystal by up to 2.8% and shifts atoms by up to 0.09 Å, which is averaged out in the structure that is given."]}}